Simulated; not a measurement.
{"series": "Adsorption of the compounds MMe3 on bare Cu₂O(111)", "what_changes": "the central atom M", "about": "These values are gathered from the members' own records, and the series may have further members that aren't given here. A pair of members is compared in the methods that have both. The methods disagree on it if two put it in opposite orders, each by more than any stated margin, and it's otherwise too close to tell if one is within that margin. Signs are counted likewise. A percentage is null where the mean size is within the margin. Agreement between methods doesn't show that they're right.", "quantities": [{"quantity": "adsorption energy, in eV", "methods_and_checks": ["Plane-wave PAW DFT, with one adsorbate in a periodic slab's cell. A learned potential proposed the poses, r²SCAN+rVV10 relaxed the best, and the other functionals took its lowest structure, which they relaxed again on metals and left as it was elsewhere, so another form may be lower in them. Each value is for the lowest structure found in which the adsorbate stays whole, counted from the clean slab and the free adsorbate, and is negative for binding. A member that reacted in every start, or in effect in its lowest structure, is missing. Reactions weren't searched for and no barrier was calculated, so a member with no remark on a lower product may be only metastable too. Members can also differ in their cell, as each one's coverage shows, and unlike surfaces in their slab's thickness and in how fully they're ended."], "members": [{"member": "AlMe3", "note": "0.8 per nm²; C bonded to the surface's Cu at 1.94 Å; counted from another form of the clean slab, 0.12 eV below its first in r²SCAN+rVV10; counted from the monomer, though its vapour can be largely dimers; the search also met a lower product of a reaction, at -4.03 eV in r²SCAN+rVV10; its class is unchecked against measurements", "r²SCAN+rVV10": -2.42, "rev-vdW-DF2": -2.08, "RPBE-D3": -2.35, "HSE06-D3": -2.68, "ωB97M-V": -2.63}, {"member": "GaMe3", "note": "0.8 per nm²; C bonded to the surface's Cu at 1.93 Å, with 1 Ga–C bond much stretched; counted from another form of the clean slab, 0.11 eV below its first in r²SCAN+rVV10; the search also met a lower product of a reaction, at -2.36 eV in r²SCAN+rVV10; its class is unchecked against measurements; its own record has a doubt", "r²SCAN+rVV10": -1.82, "rev-vdW-DF2": -1.47, "RPBE-D3": -1.78, "HSE06-D3": -1.95, "ωB97M-V": -1.88}, {"member": "InMe3", "note": "0.8 per nm²; C bonded to the surface's Cu at 1.93 Å, with 1 In–C bond much stretched; counted from a metastable form of the clean slab; its class is unchecked against measurements; its own record has a doubt", "r²SCAN+rVV10": -2.24, "rev-vdW-DF2": -1.9, "RPBE-D3": -2.13, "HSE06-D3": -2.3, "ωB97M-V": -2.23}], "agreement": {"margin": 0.05, "all methods": {"on_each_member's_sign": {"agree": 3, "disagree": 0}, "on_each_pair's_order": {"agree": 3, "disagree": 0}}, "rev-vdW-DF2 against r²SCAN+rVV10": {"on_each_member's_sign": {"agree": 3, "disagree": 0}, "on_each_pair's_order": {"agree": 3, "disagree": 0}, "mean_difference": 0.343, "mean_absolute_difference_as_percent_of_the_mean_size": 15.9, "mean_absolute_difference_in_changes_between_members_as_percent_of_their_mean_size": 1.7}, "RPBE-D3 against r²SCAN+rVV10": {"on_each_member's_sign": {"agree": 3, "disagree": 0}, "on_each_pair's_order": {"agree": 3, "disagree": 0}, "mean_difference": 0.0733, "mean_absolute_difference_as_percent_of_the_mean_size": 3.4, "mean_absolute_difference_in_changes_between_members_as_percent_of_their_mean_size": 11.7}, "HSE06-D3 against r²SCAN+rVV10": {"on_each_member's_sign": {"agree": 3, "disagree": 0}, "on_each_pair's_order": {"agree": 3, "disagree": 0}, "mean_difference": -0.15, "mean_absolute_difference_as_percent_of_the_mean_size": 6.9, "mean_absolute_difference_in_changes_between_members_as_percent_of_their_mean_size": 33.3}, "ωB97M-V against r²SCAN+rVV10": {"on_each_member's_sign": {"agree": 3, "disagree": 0}, "on_each_pair's_order": {"agree": 3, "disagree": 0}, "mean_difference": -0.0867, "mean_absolute_difference_as_percent_of_the_mean_size": 4.3, "mean_absolute_difference_in_changes_between_members_as_percent_of_their_mean_size": 36.7}}}]}